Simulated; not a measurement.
{"formula": "TiSnSe", "space_group": "P4/nmm", "property": "Bader charges", "method": {"name": "r²SCAN, with Bader's analysis of the density", "program": "our DFT code", "known_error": "In our tests on over 100 crystals, our DFT code's and VASP's mean charges of an element differed by 0.01 e in the median, and by about 0.3 e at most, in perchlorates, where our DFT code's match a calculation with all the electrons."}, "notes": ["A Bader charge is not an oxidation state: in a salt it's usually smaller, and in an alloy it also counts how the atoms share the space.", "Our own script averages the atoms' charges, and gives any maximum of the density on a bond between two like atoms of a non-metal or metalloid to those atoms.", "Electrons between the atoms, as in an electride, count as an atom's unless the density has a maximum there.", "The values leave out spin–orbit coupling."], "caution": "The crystal's structure or ground state is in some doubt; see the notes after the results.", "values": {"mean_charges_e": {"Ti": 1.45, "Sn": -0.39, "Se": -1.06}, "mean_basin_volumes_Å3": {"Ti": 11.7, "Sn": 23.0, "Se": 26.3}}, "structure": {"origin_choice": 2, "cell": {"a": 3.899, "c": 8.027}, "sites": [["Ti", "2c", 0.25, 0.25, 0.2829], ["Sn", "2a", 0.75, 0.25, 0], ["Se", "2c", 0.25, 0.25, 0.6182]], "relaxed_in": "r²SCAN", "starting_structure": "a guess, made by putting other elements into a known structure and scaling its cell"}, "ground_state": {"method": "r²SCAN", "program": "our DFT code", "energy_above_hull_meV_per_atom": 287, "magnetic_order": "ferromagnetic", "kind_of_order_is_decided_in_this_method": false}, "notes_on_the_results": {"notes": ["The remaining notes are on the crystal's structure and ground state.", "The magnetic order is undecided, since the lowest states are too close to rank with confidence. DFT often gives a metal weak moments that the real one lacks, so this one's may not be real."]}, "run_times": {"this_property": ["Our DFT code, r²SCAN single point with Bader charges (6 atoms, 784 k-points, spin-polarised): 48 s on 4 vCPUs (AMD EPYC)."]}}